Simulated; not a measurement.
{"series": "Thermal ALD from MoCp(CO)2(NO) and HCOOH", "what_changes": "the film or its face", "about": "These values are gathered from the members' own records, and the series may have further members that aren't given here. A pair of members is compared in the methods that have both. The methods disagree on it if two put it in opposite orders, each by more than any stated margin, and it's otherwise too close to tell if one is within that margin. Signs are counted likewise. A percentage is null where the mean size is within the margin. Agreement between methods doesn't show that they're right.", "quantities": [{"quantity": "the lowest temperature at which the film grows, limited or not, in K", "methods_and_checks": ["Our own mean-field simulations of thermal ALD on one face of the film, every 25 °C from 50 to 650 °C, with rate constants from plane-wave DFT: rev-vdW-DF2's structures and vibrations, and each functional's single points. Doses are 10 Pa of the precursor for 2 s and 100 Pa of each co-reactant for 10 s. optB88-vdW is close kin to rev-vdW-DF2, and RPBE has no dispersion, which can give a molecule a false barrier to landing. The model has only the film's own surface and buries free carbon only where a quantity says so, so it can miss the decomposition that ends a real window. It assumes that by-products never return, so that an uphill cycle can run, that a dose of Si or B limits itself, and that just one layer of a compound film can react in a cycle, and mixes freely. It also assumes that H and a co-reactant's own species don't crowd the precursor's, though in DFT's layers they do. Many windows rest on that, so a note gives rev-vdW-DF2's value with shared crowding where it differs. Each cycle has its own list of steps, whose choice can change a carbon-bearing precursor's growth hundreds of times, and decide whether there is any. A full layer can jam, since a step's products need their whole size in it, which can give a false lack of growth. Growth can be very sensitive to those sizes: making one residue 7% smaller cut one cycle's a hundredfold, and giving fragments that differ only in H their own sizes, in place of one, moved some onsets by over 200 K, in several functionals alike. Growth counts as the film's where it's near its composition, the precursor doesn't go on depositing with its residues, and no one foreign solid stays favoured, with over one atom a nm² of its foreign elements on the face, through all the doses (in unlimited growth, the precursor's) of the last cycle, or of most of the last ones where they swing. One usually is after some dose, so a real film may be impure. Growth doesn't count as self-limited where a longer dose of the precursor, or of a co-reactant with Al or Zn, was found to raise the deposit steeply, to several layers. All four functionals put every checked deposition from a halide, a carbonyl or RuO4 too far uphill, by about half of its enthalpy's mean size, so a lack of growth, or etching, may be false even where they agree. This model missed our pass mark against published processes (70% of each outcome right, and temperatures within 50 K, better than guessing their median and 75% in order). So did an earlier version, whose cases guided its changes. It ran at its own doses, on flat faces, and is fitted to no case, but wasn't built blind to any. Growth counted, self-limited or not, at any temperature that the paper tried, unless one foreign solid stayed favoured. The figures are rev-vdW-DF2's. Its new cases are too few for a pass. Of 6 processes that grew the metal, it grew it in 3, but all of those are just old cases with one more dose. In 6 that grew an oxide or a nitride, it grew no metal, but nothing else either. For 7 precursors, its temperatures of decomposition were a mean 219 K from the published ones (42% of the absolute temperature; +162 K with its sign), or 120 K (23%; +40 K) if their carbon can become graphite, against 85 K for guessing their median. Many of the published ones are only upper bounds, and one is disputed. On the old cases, which are no test of the changes, it grew the metal in 19 of the 24 that did (RPBE in 4, and rev-vdW-DF2 in 2 if every adsorbate crowds every other), and wrongly in 3 of the 11 that didn't. It was off by 78 K (16%; +58 K) in 18 lowest reported temperatures of growth, against 47 K for guessing, and by 267 K (50%; +255 K) in 8 of decomposition, or 126 K (24%; +37 K) with graphite, against 86 K. Temperatures outside 50 to 650 °C count as those ends, and without graphite 9 of the 15 precursors didn't decompose below 650 °C. Most of the processes that grew the metal burn the ligands of Ru, Rh or Ir, and none confirms the model's growth from a chloride, or of a silicide or an aluminide. The model also missed our pass mark on published processes for Co, Cu, Ni, Pt, W and four nitrides, with no silicide or aluminide among them. They were listed beforehand, but the model was then changed after runs on closely related cycles, and a few weren't calculated. In rev-vdW-DF2 it grew the metal in 13 of 15 that did (7 if every adsorbate crowds every other, and 4 in RPBE), though two of those were only a Cu precursor's own decomposition. The count stayed at 13 until more of nitrogen's steps were added, which made it 14, but that came after these results had been seen, so the gain is no test. It grew the metal in just 2 of 12 more that had been set aside as poorer tests. It grew a conducting nitride in 2 of 10 that did, and only from 450 °C. Of 28 that gave an oxide, another nitride or nothing, it wrongly grew the conductor in 11 (4 with that crowding), and nothing in 14. With O₂ or O₃ as the only co-reactant, all 12 processes of Co, Cu, Ni and W really gave oxides, but it gave the metal in 7. It was off by a mean 122 K (23% of the absolute temperature; +89 K with its sign) in 11 lowest reported temperatures of growth, most of all on the nitrides, against 79 K for guessing their median. In 11 temperatures of decomposition, many only bounds and none on Cu or Ni, it was off by 264 K (51%; +264 K), or 135 K (26%; +84 K) with graphite, against 66 K. Those figures count as 650 °C the 2 that didn't grow below that, and the 7 that didn't decompose (1 with graphite)."], "members": [{"member": "Mo(110)", "note": "With shared crowding, none. At 500 °C rev-vdW-DF2 favours solid C after MoCp(CO)2(NO), by 1.13 eV an atom; and MoO2 after HCOOH, by 0.63 eV an atom. The model keeps such atoms on top, for another dose to remove, so a real film may be less pure, or that solid. The precursor's carbon has no sink in the model's main runs, so any that stays shuts the face, and limits the growth by assumption. A lack of deposition by the precursor alone, or a window's upper end, is therefore no sign that it's stable. In the other limit, if its carbon can also become graphite with no barrier, which may be too easy, the precursor alone first goes on depositing at 575 °C in rev-vdW-DF2. Only bare C atoms and chains become graphite, so any other fragments can jam the face, and delay that by over 100 K. Near or below the simulated amounts of O*, DFT's layers rebuild the face or react, so their saturation is unsure, and a real face may go on reacting.", "rev-vdW-DF2": 773.0, "r²SCAN+rVV10": 798.0, "optB88-vdW": 798.0, "RPBE": 723.0}, {"member": "Mo(111)", "note": "With shared crowding, none. The cycles already deposit from 473 K in rev-vdW-DF2 (solid MoO2), 523 K in r²SCAN+rVV10 (solid MoC), 448 K in optB88-vdW (solid MoO2) and 473 K in RPBE (solid Mo2C), and only the favouring of that solid keeps this from counting. How much of it would form wasn't calculated. As the precursor lands, a ligand already lets go of much of its hold on the metal, so its binding includes that, and its first barriers aren't those of the whole molecule. Whether a search finds such a form is partly chance, and can make similar precursors' binding differ by over 2 eV. The precursor's carbon has no sink in the model's main runs, so any that stays shuts the face, and limits the growth by assumption. A lack of deposition by the precursor alone, or a window's upper end, is therefore no sign that it's stable. In the other limit, if its carbon can also become graphite with no barrier, which may be too easy, the precursor alone first goes on depositing at 300 °C in rev-vdW-DF2. Only bare C atoms and chains become graphite, so any other fragments can jam the face, and delay that by over 100 K. At 275 °C in r²SCAN+rVV10 the cycles don't settle, but swing, and their mean is given. Such swings need the model's uniform layer, and may not be real. Near or below the simulated amounts of N* and O*, DFT's layers rebuild the face or react, so their saturation is unsure, and a real face may go on reacting.", "rev-vdW-DF2": 823.0, "r²SCAN+rVV10": 823.0, "optB88-vdW": 873.0, "RPBE": 673.0}, {"member": "Mo(321)", "note": "With shared crowding, none. The cycles already deposit from 673 K in rev-vdW-DF2 (solid C) and 648 K in optB88-vdW (solid C), and only the favouring of that solid keeps this from counting. How much of it would form wasn't calculated. In the model all sites are alike, and each fragment and top has the best place that was found, so on this face every site can act as the step's edge, and the terraces have no paths of their own. The precursor's carbon has no sink in the model's main runs, so any that stays shuts the face, and limits the growth by assumption. A lack of deposition by the precursor alone, or a window's upper end, is therefore no sign that it's stable. In the other limit, if its carbon can also become graphite with no barrier, which may be too easy, the precursor alone first goes on depositing at 525 °C in rev-vdW-DF2. Only bare C atoms and chains become graphite, so any other fragments can jam the face, and delay that by over 100 K. Near or below the simulated amounts of C*, DFT's layers rebuild the face or react, so their saturation is unsure, and a real face may go on reacting.", "rev-vdW-DF2": 698.0, "r²SCAN+rVV10": 698.0, "optB88-vdW": 673.0, "RPBE": 723.0}], "agreement": {"margin": 25.0, "all methods but RPBE": {"on_each_member's_sign": {"agree": 3, "disagree": 0}, "on_each_pair's_order": {"agree": 2, "disagree": 0, "too_close_to_tell": 1}}, "all methods": {"on_each_member's_sign": {"agree": 3, "disagree": 0}, "on_each_pair's_order": {"agree": 0, "disagree": 2, "too_close_to_tell": 1}}, "r²SCAN+rVV10 against rev-vdW-DF2": {"on_each_member's_sign": {"agree": 3, "disagree": 0}, "on_each_pair's_order": {"agree": 2, "disagree": 0, "too_close_to_tell": 1}, "mean_difference": 8.33, "mean_absolute_difference_as_percent_of_the_mean_size": 1.1, "mean_absolute_difference_in_changes_between_members_as_percent_of_their_mean_size": 20.0}, "optB88-vdW against rev-vdW-DF2": {"on_each_member's_sign": {"agree": 3, "disagree": 0}, "on_each_pair's_order": {"agree": 3, "disagree": 0}, "mean_difference": 16.7, "mean_absolute_difference_as_percent_of_the_mean_size": 4.4, "mean_absolute_difference_in_changes_between_members_as_percent_of_their_mean_size": 60.0}, "RPBE against rev-vdW-DF2": {"on_each_member's_sign": {"agree": 3, "disagree": 0}, "on_each_pair's_order": {"agree": 0, "disagree": 2, "too_close_to_tell": 1}, "mean_difference": -58.3, "mean_absolute_difference_as_percent_of_the_mean_size": 9.8, "mean_absolute_difference_in_changes_between_members_as_percent_of_their_mean_size": 140.0}}}, {"quantity": "the lowest temperature at which one dose of the precursor by itself leaves a C atom a nm² in broken ligands, in K", "methods_and_checks": ["Our own mean-field simulations of thermal ALD on one face of the film, every 25 °C from 50 to 650 °C, with rate constants from plane-wave DFT: rev-vdW-DF2's structures and vibrations, and each functional's single points. Doses are 10 Pa of the precursor for 2 s and 100 Pa of each co-reactant for 10 s. optB88-vdW is close kin to rev-vdW-DF2, and RPBE has no dispersion, which can give a molecule a false barrier to landing. The model has only the film's own surface and buries free carbon only where a quantity says so, so it can miss the decomposition that ends a real window. It assumes that by-products never return, so that an uphill cycle can run, that a dose of Si or B limits itself, and that just one layer of a compound film can react in a cycle, and mixes freely. It also assumes that H and a co-reactant's own species don't crowd the precursor's, though in DFT's layers they do. Many windows rest on that, so a note gives rev-vdW-DF2's value with shared crowding where it differs. Each cycle has its own list of steps, whose choice can change a carbon-bearing precursor's growth hundreds of times, and decide whether there is any. A full layer can jam, since a step's products need their whole size in it, which can give a false lack of growth. Growth can be very sensitive to those sizes: making one residue 7% smaller cut one cycle's a hundredfold, and giving fragments that differ only in H their own sizes, in place of one, moved some onsets by over 200 K, in several functionals alike. Growth counts as the film's where it's near its composition, the precursor doesn't go on depositing with its residues, and no one foreign solid stays favoured, with over one atom a nm² of its foreign elements on the face, through all the doses (in unlimited growth, the precursor's) of the last cycle, or of most of the last ones where they swing. One usually is after some dose, so a real film may be impure. Growth doesn't count as self-limited where a longer dose of the precursor, or of a co-reactant with Al or Zn, was found to raise the deposit steeply, to several layers. All four functionals put every checked deposition from a halide, a carbonyl or RuO4 too far uphill, by about half of its enthalpy's mean size, so a lack of growth, or etching, may be false even where they agree. This model missed our pass mark against published processes (70% of each outcome right, and temperatures within 50 K, better than guessing their median and 75% in order). So did an earlier version, whose cases guided its changes. It ran at its own doses, on flat faces, and is fitted to no case, but wasn't built blind to any. Growth counted, self-limited or not, at any temperature that the paper tried, unless one foreign solid stayed favoured. The figures are rev-vdW-DF2's. Its new cases are too few for a pass. Of 6 processes that grew the metal, it grew it in 3, but all of those are just old cases with one more dose. In 6 that grew an oxide or a nitride, it grew no metal, but nothing else either. For 7 precursors, its temperatures of decomposition were a mean 219 K from the published ones (42% of the absolute temperature; +162 K with its sign), or 120 K (23%; +40 K) if their carbon can become graphite, against 85 K for guessing their median. Many of the published ones are only upper bounds, and one is disputed. On the old cases, which are no test of the changes, it grew the metal in 19 of the 24 that did (RPBE in 4, and rev-vdW-DF2 in 2 if every adsorbate crowds every other), and wrongly in 3 of the 11 that didn't. It was off by 78 K (16%; +58 K) in 18 lowest reported temperatures of growth, against 47 K for guessing, and by 267 K (50%; +255 K) in 8 of decomposition, or 126 K (24%; +37 K) with graphite, against 86 K. Temperatures outside 50 to 650 °C count as those ends, and without graphite 9 of the 15 precursors didn't decompose below 650 °C. Most of the processes that grew the metal burn the ligands of Ru, Rh or Ir, and none confirms the model's growth from a chloride, or of a silicide or an aluminide. The model also missed our pass mark on published processes for Co, Cu, Ni, Pt, W and four nitrides, with no silicide or aluminide among them. They were listed beforehand, but the model was then changed after runs on closely related cycles, and a few weren't calculated. In rev-vdW-DF2 it grew the metal in 13 of 15 that did (7 if every adsorbate crowds every other, and 4 in RPBE), though two of those were only a Cu precursor's own decomposition. The count stayed at 13 until more of nitrogen's steps were added, which made it 14, but that came after these results had been seen, so the gain is no test. It grew the metal in just 2 of 12 more that had been set aside as poorer tests. It grew a conducting nitride in 2 of 10 that did, and only from 450 °C. Of 28 that gave an oxide, another nitride or nothing, it wrongly grew the conductor in 11 (4 with that crowding), and nothing in 14. With O₂ or O₃ as the only co-reactant, all 12 processes of Co, Cu, Ni and W really gave oxides, but it gave the metal in 7. It was off by a mean 122 K (23% of the absolute temperature; +89 K with its sign) in 11 lowest reported temperatures of growth, most of all on the nitrides, against 79 K for guessing their median. In 11 temperatures of decomposition, many only bounds and none on Cu or Ni, it was off by 264 K (51%; +264 K), or 135 K (26%; +84 K) with graphite, against 66 K. Those figures count as 650 °C the 2 that didn't grow below that, and the 7 that didn't decompose (1 with graphite)."], "members": [{"member": "Mo(110)", "note": "With shared crowding, 698 K. The precursor's carbon has no sink in the model's main runs, so any that stays shuts the face, and limits the growth by assumption. A lack of deposition by the precursor alone, or a window's upper end, is therefore no sign that it's stable. In the other limit, if its carbon can also become graphite with no barrier, which may be too easy, the precursor alone first goes on depositing at 575 °C in rev-vdW-DF2. Only bare C atoms and chains become graphite, so any other fragments can jam the face, and delay that by over 100 K. Near or below the simulated amounts of O*, DFT's layers rebuild the face or react, so their saturation is unsure, and a real face may go on reacting.", "rev-vdW-DF2": 673.0, "r²SCAN+rVV10": 723.0, "optB88-vdW": 698.0, "RPBE": 648.0}, {"member": "Mo(111)", "note": "With shared crowding, 398 K. As the precursor lands, a ligand already lets go of much of its hold on the metal, so its binding includes that, and its first barriers aren't those of the whole molecule. Whether a search finds such a form is partly chance, and can make similar precursors' binding differ by over 2 eV. The precursor's carbon has no sink in the model's main runs, so any that stays shuts the face, and limits the growth by assumption. A lack of deposition by the precursor alone, or a window's upper end, is therefore no sign that it's stable. In the other limit, if its carbon can also become graphite with no barrier, which may be too easy, the precursor alone first goes on depositing at 300 °C in rev-vdW-DF2. Only bare C atoms and chains become graphite, so any other fragments can jam the face, and delay that by over 100 K. Near or below the simulated amounts of N* and O*, DFT's layers rebuild the face or react, so their saturation is unsure, and a real face may go on reacting.", "rev-vdW-DF2": 373.0, "r²SCAN+rVV10": 398.0, "optB88-vdW": 398.0, "RPBE": 423.0}, {"member": "Mo(321)", "note": "Perhaps lower in rev-vdW-DF2, r²SCAN+rVV10 and optB88-vdW. In the model all sites are alike, and each fragment and top has the best place that was found, so on this face every site can act as the step's edge, and the terraces have no paths of their own. The precursor's carbon has no sink in the model's main runs, so any that stays shuts the face, and limits the growth by assumption. A lack of deposition by the precursor alone, or a window's upper end, is therefore no sign that it's stable. In the other limit, if its carbon can also become graphite with no barrier, which may be too easy, the precursor alone first goes on depositing at 525 °C in rev-vdW-DF2. Only bare C atoms and chains become graphite, so any other fragments can jam the face, and delay that by over 100 K. Near or below the simulated amounts of C*, DFT's layers rebuild the face or react, so their saturation is unsure, and a real face may go on reacting.", "rev-vdW-DF2": 323.0, "r²SCAN+rVV10": 323.0, "optB88-vdW": 323.0, "RPBE": 373.0}], "agreement": {"margin": 25.0, "all methods but RPBE": {"on_each_member's_sign": {"agree": 3, "disagree": 0}, "on_each_pair's_order": {"agree": 3, "disagree": 0}}, "all methods": {"on_each_member's_sign": {"agree": 3, "disagree": 0}, "on_each_pair's_order": {"agree": 3, "disagree": 0}}, "r²SCAN+rVV10 against rev-vdW-DF2": {"on_each_member's_sign": {"agree": 3, "disagree": 0}, "on_each_pair's_order": {"agree": 3, "disagree": 0}, "mean_difference": 25.0, "mean_absolute_difference_as_percent_of_the_mean_size": 5.5, "mean_absolute_difference_in_changes_between_members_as_percent_of_their_mean_size": 14.3}, "optB88-vdW against rev-vdW-DF2": {"on_each_member's_sign": {"agree": 3, "disagree": 0}, "on_each_pair's_order": {"agree": 3, "disagree": 0}, "mean_difference": 16.7, "mean_absolute_difference_as_percent_of_the_mean_size": 3.7, "mean_absolute_difference_in_changes_between_members_as_percent_of_their_mean_size": 7.1}, "RPBE against rev-vdW-DF2": {"on_each_member's_sign": {"agree": 3, "disagree": 0}, "on_each_pair's_order": {"agree": 3, "disagree": 0}, "mean_difference": 25.0, "mean_absolute_difference_as_percent_of_the_mean_size": 9.1, "mean_absolute_difference_in_changes_between_members_as_percent_of_their_mean_size": 21.4}}}, {"quantity": "the lowest temperature at which the precursor by itself goes on depositing if its carbon can also become graphite with no barrier, in K", "methods_and_checks": ["Our own mean-field simulations of thermal ALD on one face of the film, every 25 °C from 50 to 650 °C, with rate constants from plane-wave DFT: rev-vdW-DF2's structures and vibrations, and each functional's single points. Doses are 10 Pa of the precursor for 2 s and 100 Pa of each co-reactant for 10 s. optB88-vdW is close kin to rev-vdW-DF2, and RPBE has no dispersion, which can give a molecule a false barrier to landing. The model has only the film's own surface and buries free carbon only where a quantity says so, so it can miss the decomposition that ends a real window. It assumes that by-products never return, so that an uphill cycle can run, that a dose of Si or B limits itself, and that just one layer of a compound film can react in a cycle, and mixes freely. It also assumes that H and a co-reactant's own species don't crowd the precursor's, though in DFT's layers they do. Many windows rest on that, so a note gives rev-vdW-DF2's value with shared crowding where it differs. Each cycle has its own list of steps, whose choice can change a carbon-bearing precursor's growth hundreds of times, and decide whether there is any. A full layer can jam, since a step's products need their whole size in it, which can give a false lack of growth. Growth can be very sensitive to those sizes: making one residue 7% smaller cut one cycle's a hundredfold, and giving fragments that differ only in H their own sizes, in place of one, moved some onsets by over 200 K, in several functionals alike. Growth counts as the film's where it's near its composition, the precursor doesn't go on depositing with its residues, and no one foreign solid stays favoured, with over one atom a nm² of its foreign elements on the face, through all the doses (in unlimited growth, the precursor's) of the last cycle, or of most of the last ones where they swing. One usually is after some dose, so a real film may be impure. Growth doesn't count as self-limited where a longer dose of the precursor, or of a co-reactant with Al or Zn, was found to raise the deposit steeply, to several layers. All four functionals put every checked deposition from a halide, a carbonyl or RuO4 too far uphill, by about half of its enthalpy's mean size, so a lack of growth, or etching, may be false even where they agree. This model missed our pass mark against published processes (70% of each outcome right, and temperatures within 50 K, better than guessing their median and 75% in order). So did an earlier version, whose cases guided its changes. It ran at its own doses, on flat faces, and is fitted to no case, but wasn't built blind to any. Growth counted, self-limited or not, at any temperature that the paper tried, unless one foreign solid stayed favoured. The figures are rev-vdW-DF2's. Its new cases are too few for a pass. Of 6 processes that grew the metal, it grew it in 3, but all of those are just old cases with one more dose. In 6 that grew an oxide or a nitride, it grew no metal, but nothing else either. For 7 precursors, its temperatures of decomposition were a mean 219 K from the published ones (42% of the absolute temperature; +162 K with its sign), or 120 K (23%; +40 K) if their carbon can become graphite, against 85 K for guessing their median. Many of the published ones are only upper bounds, and one is disputed. On the old cases, which are no test of the changes, it grew the metal in 19 of the 24 that did (RPBE in 4, and rev-vdW-DF2 in 2 if every adsorbate crowds every other), and wrongly in 3 of the 11 that didn't. It was off by 78 K (16%; +58 K) in 18 lowest reported temperatures of growth, against 47 K for guessing, and by 267 K (50%; +255 K) in 8 of decomposition, or 126 K (24%; +37 K) with graphite, against 86 K. Temperatures outside 50 to 650 °C count as those ends, and without graphite 9 of the 15 precursors didn't decompose below 650 °C. Most of the processes that grew the metal burn the ligands of Ru, Rh or Ir, and none confirms the model's growth from a chloride, or of a silicide or an aluminide. The model also missed our pass mark on published processes for Co, Cu, Ni, Pt, W and four nitrides, with no silicide or aluminide among them. They were listed beforehand, but the model was then changed after runs on closely related cycles, and a few weren't calculated. In rev-vdW-DF2 it grew the metal in 13 of 15 that did (7 if every adsorbate crowds every other, and 4 in RPBE), though two of those were only a Cu precursor's own decomposition. The count stayed at 13 until more of nitrogen's steps were added, which made it 14, but that came after these results had been seen, so the gain is no test. It grew the metal in just 2 of 12 more that had been set aside as poorer tests. It grew a conducting nitride in 2 of 10 that did, and only from 450 °C. Of 28 that gave an oxide, another nitride or nothing, it wrongly grew the conductor in 11 (4 with that crowding), and nothing in 14. With O₂ or O₃ as the only co-reactant, all 12 processes of Co, Cu, Ni and W really gave oxides, but it gave the metal in 7. It was off by a mean 122 K (23% of the absolute temperature; +89 K with its sign) in 11 lowest reported temperatures of growth, most of all on the nitrides, against 79 K for guessing their median. In 11 temperatures of decomposition, many only bounds and none on Cu or Ni, it was off by 264 K (51%; +264 K), or 135 K (26%; +84 K) with graphite, against 66 K. Those figures count as 650 °C the 2 that didn't grow below that, and the 7 that didn't decompose (1 with graphite)."], "members": [{"member": "Mo(110)", "note": "The precursor's carbon has no sink in the model's main runs, so any that stays shuts the face, and limits the growth by assumption. A lack of deposition by the precursor alone, or a window's upper end, is therefore no sign that it's stable. In the other limit, if its carbon can also become graphite with no barrier, which may be too easy, the precursor alone first goes on depositing at 575 °C in rev-vdW-DF2. Only bare C atoms and chains become graphite, so any other fragments can jam the face, and delay that by over 100 K. Near or below the simulated amounts of O*, DFT's layers rebuild the face or react, so their saturation is unsure, and a real face may go on reacting.", "rev-vdW-DF2": 848.0, "r²SCAN+rVV10": 923.0, "optB88-vdW": 823.0, "RPBE": 873.0}, {"member": "Mo(111)", "note": "With shared crowding, 598 K. As the precursor lands, a ligand already lets go of much of its hold on the metal, so its binding includes that, and its first barriers aren't those of the whole molecule. Whether a search finds such a form is partly chance, and can make similar precursors' binding differ by over 2 eV. The precursor's carbon has no sink in the model's main runs, so any that stays shuts the face, and limits the growth by assumption. A lack of deposition by the precursor alone, or a window's upper end, is therefore no sign that it's stable. In the other limit, if its carbon can also become graphite with no barrier, which may be too easy, the precursor alone first goes on depositing at 300 °C in rev-vdW-DF2. Only bare C atoms and chains become graphite, so any other fragments can jam the face, and delay that by over 100 K. Near or below the simulated amounts of N* and O*, DFT's layers rebuild the face or react, so their saturation is unsure, and a real face may go on reacting.", "rev-vdW-DF2": 573.0, "r²SCAN+rVV10": 598.0, "optB88-vdW": 498.0, "RPBE": 673.0}, {"member": "Mo(321)", "note": "In the model all sites are alike, and each fragment and top has the best place that was found, so on this face every site can act as the step's edge, and the terraces have no paths of their own. The precursor's carbon has no sink in the model's main runs, so any that stays shuts the face, and limits the growth by assumption. A lack of deposition by the precursor alone, or a window's upper end, is therefore no sign that it's stable. In the other limit, if its carbon can also become graphite with no barrier, which may be too easy, the precursor alone first goes on depositing at 525 °C in rev-vdW-DF2. Only bare C atoms and chains become graphite, so any other fragments can jam the face, and delay that by over 100 K. Near or below the simulated amounts of C*, DFT's layers rebuild the face or react, so their saturation is unsure, and a real face may go on reacting.", "rev-vdW-DF2": 798.0, "r²SCAN+rVV10": 873.0, "optB88-vdW": 798.0, "RPBE": 673.0}], "agreement": {"margin": 25.0, "all methods but RPBE": {"on_each_member's_sign": {"agree": 3, "disagree": 0}, "on_each_pair's_order": {"agree": 2, "disagree": 0, "too_close_to_tell": 1}}, "all methods": {"on_each_member's_sign": {"agree": 3, "disagree": 0}, "on_each_pair's_order": {"agree": 1, "disagree": 0, "too_close_to_tell": 2}}, "r²SCAN+rVV10 against rev-vdW-DF2": {"on_each_member's_sign": {"agree": 3, "disagree": 0}, "on_each_pair's_order": {"agree": 3, "disagree": 0}, "mean_difference": 58.3, "mean_absolute_difference_as_percent_of_the_mean_size": 7.9, "mean_absolute_difference_in_changes_between_members_as_percent_of_their_mean_size": 18.2}, "optB88-vdW against rev-vdW-DF2": {"on_each_member's_sign": {"agree": 3, "disagree": 0}, "on_each_pair's_order": {"agree": 2, "disagree": 0, "too_close_to_tell": 1}, "mean_difference": -33.3, "mean_absolute_difference_as_percent_of_the_mean_size": 4.5, "mean_absolute_difference_in_changes_between_members_as_percent_of_their_mean_size": 27.3}, "RPBE against rev-vdW-DF2": {"on_each_member's_sign": {"agree": 3, "disagree": 0}, "on_each_pair's_order": {"agree": 2, "disagree": 0, "too_close_to_tell": 1}, "mean_difference": 0.0, "mean_absolute_difference_as_percent_of_the_mean_size": 11.3, "mean_absolute_difference_in_changes_between_members_as_percent_of_their_mean_size": 81.8}}}, {"quantity": "the width of the film's window of self-limited growth up to 400 °C, in K (25 for each temperature in it)", "methods_and_checks": ["Our own mean-field simulations of thermal ALD on one face of the film, every 25 °C from 50 to 650 °C, with rate constants from plane-wave DFT: rev-vdW-DF2's structures and vibrations, and each functional's single points. Doses are 10 Pa of the precursor for 2 s and 100 Pa of each co-reactant for 10 s. optB88-vdW is close kin to rev-vdW-DF2, and RPBE has no dispersion, which can give a molecule a false barrier to landing. The model has only the film's own surface and buries free carbon only where a quantity says so, so it can miss the decomposition that ends a real window. It assumes that by-products never return, so that an uphill cycle can run, that a dose of Si or B limits itself, and that just one layer of a compound film can react in a cycle, and mixes freely. It also assumes that H and a co-reactant's own species don't crowd the precursor's, though in DFT's layers they do. Many windows rest on that, so a note gives rev-vdW-DF2's value with shared crowding where it differs. Each cycle has its own list of steps, whose choice can change a carbon-bearing precursor's growth hundreds of times, and decide whether there is any. A full layer can jam, since a step's products need their whole size in it, which can give a false lack of growth. Growth can be very sensitive to those sizes: making one residue 7% smaller cut one cycle's a hundredfold, and giving fragments that differ only in H their own sizes, in place of one, moved some onsets by over 200 K, in several functionals alike. Growth counts as the film's where it's near its composition, the precursor doesn't go on depositing with its residues, and no one foreign solid stays favoured, with over one atom a nm² of its foreign elements on the face, through all the doses (in unlimited growth, the precursor's) of the last cycle, or of most of the last ones where they swing. One usually is after some dose, so a real film may be impure. Growth doesn't count as self-limited where a longer dose of the precursor, or of a co-reactant with Al or Zn, was found to raise the deposit steeply, to several layers. All four functionals put every checked deposition from a halide, a carbonyl or RuO4 too far uphill, by about half of its enthalpy's mean size, so a lack of growth, or etching, may be false even where they agree. This model missed our pass mark against published processes (70% of each outcome right, and temperatures within 50 K, better than guessing their median and 75% in order). So did an earlier version, whose cases guided its changes. It ran at its own doses, on flat faces, and is fitted to no case, but wasn't built blind to any. Growth counted, self-limited or not, at any temperature that the paper tried, unless one foreign solid stayed favoured. The figures are rev-vdW-DF2's. Its new cases are too few for a pass. Of 6 processes that grew the metal, it grew it in 3, but all of those are just old cases with one more dose. In 6 that grew an oxide or a nitride, it grew no metal, but nothing else either. For 7 precursors, its temperatures of decomposition were a mean 219 K from the published ones (42% of the absolute temperature; +162 K with its sign), or 120 K (23%; +40 K) if their carbon can become graphite, against 85 K for guessing their median. Many of the published ones are only upper bounds, and one is disputed. On the old cases, which are no test of the changes, it grew the metal in 19 of the 24 that did (RPBE in 4, and rev-vdW-DF2 in 2 if every adsorbate crowds every other), and wrongly in 3 of the 11 that didn't. It was off by 78 K (16%; +58 K) in 18 lowest reported temperatures of growth, against 47 K for guessing, and by 267 K (50%; +255 K) in 8 of decomposition, or 126 K (24%; +37 K) with graphite, against 86 K. Temperatures outside 50 to 650 °C count as those ends, and without graphite 9 of the 15 precursors didn't decompose below 650 °C. Most of the processes that grew the metal burn the ligands of Ru, Rh or Ir, and none confirms the model's growth from a chloride, or of a silicide or an aluminide. The model also missed our pass mark on published processes for Co, Cu, Ni, Pt, W and four nitrides, with no silicide or aluminide among them. They were listed beforehand, but the model was then changed after runs on closely related cycles, and a few weren't calculated. In rev-vdW-DF2 it grew the metal in 13 of 15 that did (7 if every adsorbate crowds every other, and 4 in RPBE), though two of those were only a Cu precursor's own decomposition. The count stayed at 13 until more of nitrogen's steps were added, which made it 14, but that came after these results had been seen, so the gain is no test. It grew the metal in just 2 of 12 more that had been set aside as poorer tests. It grew a conducting nitride in 2 of 10 that did, and only from 450 °C. Of 28 that gave an oxide, another nitride or nothing, it wrongly grew the conductor in 11 (4 with that crowding), and nothing in 14. With O₂ or O₃ as the only co-reactant, all 12 processes of Co, Cu, Ni and W really gave oxides, but it gave the metal in 7. It was off by a mean 122 K (23% of the absolute temperature; +89 K with its sign) in 11 lowest reported temperatures of growth, most of all on the nitrides, against 79 K for guessing their median. In 11 temperatures of decomposition, many only bounds and none on Cu or Ni, it was off by 264 K (51%; +264 K), or 135 K (26%; +84 K) with graphite, against 66 K. Those figures count as 650 °C the 2 that didn't grow below that, and the 7 that didn't decompose (1 with graphite)."], "members": [{"member": "Mo(110)", "note": "The precursor's carbon has no sink in the model's main runs, so any that stays shuts the face, and limits the growth by assumption. A lack of deposition by the precursor alone, or a window's upper end, is therefore no sign that it's stable. In the other limit, if its carbon can also become graphite with no barrier, which may be too easy, the precursor alone first goes on depositing at 575 °C in rev-vdW-DF2. Only bare C atoms and chains become graphite, so any other fragments can jam the face, and delay that by over 100 K. Near or below the simulated amounts of O*, DFT's layers rebuild the face or react, so their saturation is unsure, and a real face may go on reacting.", "rev-vdW-DF2": 0.0, "r²SCAN+rVV10": 0.0, "optB88-vdW": 0.0, "RPBE": 0.0}, {"member": "Mo(111)", "note": "As the precursor lands, a ligand already lets go of much of its hold on the metal, so its binding includes that, and its first barriers aren't those of the whole molecule. Whether a search finds such a form is partly chance, and can make similar precursors' binding differ by over 2 eV. The precursor's carbon has no sink in the model's main runs, so any that stays shuts the face, and limits the growth by assumption. A lack of deposition by the precursor alone, or a window's upper end, is therefore no sign that it's stable. In the other limit, if its carbon can also become graphite with no barrier, which may be too easy, the precursor alone first goes on depositing at 300 °C in rev-vdW-DF2. Only bare C atoms and chains become graphite, so any other fragments can jam the face, and delay that by over 100 K. At 275 °C in r²SCAN+rVV10 the cycles don't settle, but swing, and their mean is given. Such swings need the model's uniform layer, and may not be real. Near or below the simulated amounts of N* and O*, DFT's layers rebuild the face or react, so their saturation is unsure, and a real face may go on reacting.", "rev-vdW-DF2": 0.0, "r²SCAN+rVV10": 0.0, "optB88-vdW": 0.0, "RPBE": 25.0}, {"member": "Mo(321)", "note": "In the model all sites are alike, and each fragment and top has the best place that was found, so on this face every site can act as the step's edge, and the terraces have no paths of their own. The precursor's carbon has no sink in the model's main runs, so any that stays shuts the face, and limits the growth by assumption. A lack of deposition by the precursor alone, or a window's upper end, is therefore no sign that it's stable. In the other limit, if its carbon can also become graphite with no barrier, which may be too easy, the precursor alone first goes on depositing at 525 °C in rev-vdW-DF2. Only bare C atoms and chains become graphite, so any other fragments can jam the face, and delay that by over 100 K. Near or below the simulated amounts of C*, DFT's layers rebuild the face or react, so their saturation is unsure, and a real face may go on reacting.", "rev-vdW-DF2": 0.0, "r²SCAN+rVV10": 0.0, "optB88-vdW": 25.0, "RPBE": 0.0}], "agreement": {"margin": 25.0, "all methods but RPBE": {"on_each_member's_sign": {"agree": 0, "disagree": 0, "too_close_to_tell": 3}, "on_each_pair's_order": {"agree": 0, "disagree": 0, "too_close_to_tell": 3}}, "all methods": {"on_each_member's_sign": {"agree": 0, "disagree": 0, "too_close_to_tell": 3}, "on_each_pair's_order": {"agree": 0, "disagree": 0, "too_close_to_tell": 3}}, "r²SCAN+rVV10 against rev-vdW-DF2": {"on_each_member's_sign": {"agree": 0, "disagree": 0, "too_close_to_tell": 3}, "on_each_pair's_order": {"agree": 0, "disagree": 0, "too_close_to_tell": 3}, "mean_difference": 0.0, "mean_absolute_difference_as_percent_of_the_mean_size": null, "mean_absolute_difference_in_changes_between_members_as_percent_of_their_mean_size": null}, "optB88-vdW against rev-vdW-DF2": {"on_each_member's_sign": {"agree": 0, "disagree": 0, "too_close_to_tell": 3}, "on_each_pair's_order": {"agree": 0, "disagree": 0, "too_close_to_tell": 3}, "mean_difference": 8.33, "mean_absolute_difference_as_percent_of_the_mean_size": null, "mean_absolute_difference_in_changes_between_members_as_percent_of_their_mean_size": null}, "RPBE against rev-vdW-DF2": {"on_each_member's_sign": {"agree": 0, "disagree": 0, "too_close_to_tell": 3}, "on_each_pair's_order": {"agree": 0, "disagree": 0, "too_close_to_tell": 3}, "mean_difference": 8.33, "mean_absolute_difference_as_percent_of_the_mean_size": null, "mean_absolute_difference_in_changes_between_members_as_percent_of_their_mean_size": null}}}]}